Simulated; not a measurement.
{"reaction": "Pt(CH3)2(CO)2 + HI → PtH(CH3)2I(CO)2", "what": "Oxidative addition in the gas: the metal inserts into the I–H bond of HI.", "about": "One reaction of two uncharged molecules in the gas. The first is a precursor for atomic layer or chemical vapour deposition, a fragment of one or the product of its earlier exchanges, and the other a co-reactant, etchant, by-product or radical that it may meet. Such reactions run where doses overlap, and are only analogues of those on a surface. The reaction was listed by rule, so the same pair may react faster in another way, and its molecules may never have been made. Each is taken as a monomer, though some, such as BH3 and many of Al's, dimerise. Formulas show which atoms are joined, and no multiple bonds.", "method": {"program": "PySCF 2.15.1, in Gaussian basis sets with density fitting. Elements beyond Kr have scalar-relativistic core potentials, and lighter ones no relativity.", "search": "The learned potential OrbMol-v2 searched each molecule's shapes, conformers and spins. It sought the path from random guesses with the bonds half made, and by drawing the free molecules together, and followed each saddle down on both sides. Isomers of one complex are taken to interconvert freely.", "structures": "The lowest few forms of each molecule and the lowest path's saddles were relaxed in ωB97X-D3(BJ), in def2-TZVP with def2-SVP on C and H. So were that path's intermediates, and the reactants' complex and the deepest one where the potential binds them by over 34 kJ/mol, in one whole spin. That functional also gave the harmonic vibrations (by finite differences), the dipoles, the Mayer bond orders and the Hirshfeld charges, whose free atoms are spherical, spin-restricted Hartree–Fock ones.", "energies": "Single points on those structures in def2-TZVPD, with no counterpoise correction. ωB97M-V is the main method, and each molecule has the spin that is lowest in it. Open shells are unrestricted, and so is a singlet saddle, pair's complex or molecule with a partly filled d shell, where ωB97X-D3(BJ) finds that lower. Those states were tested for stability only in that functional, from which the others start. The d⁰ molecules of Cr, Ru and Os were tested too, unless a doubt says otherwise, but are taken as open shells only where all four functionals prefer that by 8 kJ/mol or more, since exact exchange favours it. Other singlet molecules are restricted and untested. r²SCAN has no exact exchange, and usually puts barriers too low. Spin–orbit coupling is left out, but for the levels of free O, OH and halogen atoms, which are from separate first-order PBE0 runs in our DFT code.", "CCSD(T)": "On restricted Hartree–Fock orbitals with a frozen core, in def2-TZVPP, plus MP2's change on going to def2-QZVPP. It isn't extrapolated to a complete basis. Transition metals' outer s and p shells, and the d shells of Ga to Br and In to I, are correlated in these valence bases with no counterpoise correction, which overbinds their saddles and complexes (by up to 26 kJ/mol, or 39%, in a few tests in MP2).", "thermal_terms": "Ideal gases at 1 bar, of rigid rotors with unscaled harmonic vibrations, each in one conformer. The entropy of modes under about 100 cm⁻¹ is damped by Grimme's formula. All the methods share these terms.", "rates": "Transition-state theory from the free reactants over each saddle, with Eckart's tunnelling. That is in series with their meeting, as hard spheres 5 Å across, and with the products' parting, by detailed balance with such a meeting (or for a single product, with its falling apart at kT/h). They're forward rates, in the limit of high pressure, with any complex in a steady state. An error of 10 kJ/mol changes one eightfold at 300 °C. The shared entropies' error can be tenfold too, and isn't in the spread."}, "known_errors": ["Against measurements on small molecules, ωB97M-V missed three of our five marks. Its reaction enthalpies are off by 7 kJ/mol on average (8%) in 27 cases with no transition metal, which passed, and by 20 (24%) in 14 with one, which missed. Its 16 rates of abstraction are off threefold on average, which passed. Its 12 other rates are off twentyfold, and their changes between like cases by 106%, which missed. The worst are its only two of transition metals: Ti(NMe2)4 with NH3 is ten million times too slow, for no known reason, and Fe(CO)4 with H2, which changes spin, 20,000 times too fast. Its 20 activation energies are off by 7 kJ/mol (42%), which missed. In that order CCSD(T), which lacks that Ti case, is off by 6%, 16%, elevenfold, eightfold and 21%. Four more cases have no calculated rate. Nearly all the rates are of silanes and germanes, and none is of Mo, W, Ru, Rh or Ir, nor of an exchange between centres, a silylation, an addition to an oxo or a transfer of O.", "In 47 random cases with a rate, most of them small, a separate search from other random starts gave one over ten times higher in 1 (2%), by 300,000 times, and over ten times lower in 2.", "DFT refines only the potential's lowest saddle for a stage, unless that fails. "], "molecules": {"Pt(CH3)2(CO)2": {"spin": "singlet", "charges_e": ["Pt +0.27"], "dipole_D": 1.46, "symmetry_number": 2}, "HI": {"spin": "singlet", "reacting_bonds": ["I–H 1.61 Å, order 0.99"], "charges_e": ["I -0.06"], "dipole_D": 0.51, "symmetry_number": 1}, "PtH(CH3)2I(CO)2": {"spin": "singlet", "reacting_bonds": ["Pt–I 2.71 Å, order 0.62", "Pt–H 1.57 Å, order 0.78"], "charges_e": ["Pt +0.39"], "dipole_D": 4.32, "symmetry_number": 1}}, "the_parted_bond_in_the_product": "I–H 4.27 Å, order 0.15", "reaction_enthalpy_at_298_K_kJ_mol": {"ωB97M-V": -17.9, "PW6B95-D3(BJ)": -10.7, "PBE0-D3(BJ)": -18.1, "r²SCAN-D4": -19.3, "CCSD(T)": -30.3, "range": "19.6 kJ/mol, 102% of their mean size", "signs": "agree"}, "of_which_zero_point_kJ_mol": 14.7, "reaction_entropy_at_298_K_J_mol_K": -149.0, "ωB97M-V_reaction_free_energy_at_1_bar_kJ_mol": {"100 °C": 38.1, "200 °C": 53.5, "300 °C": 68.9, "400 °C": 84.2}, "paths": [{"whole_spin": "singlet", "tries": 128, "path": "The lowest found. A lower one may exist.", "stages": [{"saddle_between": "the reactants' complex and the product, by descents in DFT", "imaginary_mode_cm-1": "381i", "enthalpy_over_the_free_reactants_at_298_K_kJ_mol": {"ωB97M-V": 79.2, "PW6B95-D3(BJ)": 74.8, "PBE0-D3(BJ)": 66.1, "r²SCAN-D4": 61.6, "CCSD(T)": 66.3, "range": "17.6 kJ/mol, 25% of their mean size", "signs": "agree"}, "of_which_zero_point_kJ_mol": 3.1, "entropy_at_298_K_J_mol_K": -147.2, "parting": ["I–H 1.89 Å, order 0.56"], "forming": ["Pt–I 2.87 Å, order 0.33", "Pt–H 1.70 Å, order 0.40"], "charge_on_the_first_reactants_atoms_e": 0.14, "structure_Å": "Pt 0.00 0.00 0.00; C -0.81 0.97 -1.71; H -1.90 0.85 -1.78; H -0.58 2.04 -1.61; H -0.36 0.59 -2.63; C 1.79 0.23 -1.06; H 1.99 1.29 -1.27; H 1.72 -0.31 -2.01; H 2.63 -0.19 -0.49; C 1.02 0.69 1.60; O 1.65 1.14 2.42; C -1.82 -0.09 0.78; O -2.88 -0.13 1.16; I 0.35 -2.84 -0.03; H -0.30 -1.35 -0.98"}]}], "rates": {"°C": [100, 200, 300, 400], "log10_rate_constant_cm3_per_molecule_and_s": {"ωB97M-V": [-25.2, -22.7, -21.1, -19.9], "PW6B95-D3(BJ)": [-24.6, -22.2, -20.7, -19.6], "PBE0-D3(BJ)": [-23.3, -21.3, -19.9, -18.9], "r²SCAN-D4": [-22.7, -20.8, -19.5, -18.5], "CCSD(T)": [-23.4, -21.3, -19.9, -18.9], "range": [2.5, 1.9, 1.6, 1.4]}, "ωB97M-V_log10_chance_per_collision": [-15.6, -13.1, -11.5, -10.4], "ωB97M-V_limited_at_300_°C_by": "a saddle", "ωB97M-V_tunnelling_factor_at_the_highest_saddle": [1.1, 1.1, 1.0, 1.0]}, "doubts": ["A single product has to lose its energy in collisions, so at a reactor's low pressure the rate can be far lower, or the product may fall apart in another way.", "Some of these results are doubtful; see the notes after them."], "notes_on_the_results": {"doubts": ["The product's values are for its lowest isomer, whose new ligands are 176° apart. The path may end in a higher isomer that has them side by side, and no way between the two was sought."]}, "run_times": ["search over shapes, conformers and spins, with the learned potential OrbMol-v2, 3 runs (2 to 15 atoms): 7 to 127 s each on 4 vCPUs (AMD EPYC, Intel Xeon).", "ωB97X-D3(BJ) relaxations and vibrations, and single points in four functionals, in PySCF, 2 runs (13 to 15 atoms): 477 to 1,386 s each on 8 vCPUs (AMD EPYC).", "ωB97X-D3(BJ) relaxations and vibrations, and single points in four functionals, in PySCF (2 atoms): 11 s on 4 vCPUs (AMD EPYC).", "search for a reaction's path, with the learned potential OrbMol-v2, 2 runs (15 atoms): 375 to 602 s each on 16 vCPUs (AMD EPYC).", "ωB97X-D3(BJ) saddle search and vibrations, and single points in four functionals, in PySCF (15 atoms): 2,050 s on 8 vCPUs (AMD EPYC).", "CCSD(T) in a triple-zeta basis, and MP2 in that and a quadruple-zeta one, in PySCF, 2 runs (15 atoms): 3,515 to 4,838 s each on 32 vCPUs (AMD EPYC, Intel Xeon).", "CCSD(T) in a triple-zeta basis, and MP2 in that and a quadruple-zeta one, in PySCF (13 atoms): 2,012 s on 16 vCPUs (Intel Xeon).", "CCSD(T) in a triple-zeta basis, and MP2 in that and a quadruple-zeta one, in PySCF (2 atoms): 5 s on 4 vCPUs (AMD EPYC)."]}